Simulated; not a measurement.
{"formula": "Ca2Ru3RhSi4", "space_group": "P-4m2", "property": "Bader charges", "method": {"name": "r²SCAN, with Bader's analysis of the density", "program": "our DFT code", "known_error": "In our tests on over 100 crystals, our DFT code's and VASP's mean charges of an element differed by 0.01 e in the median, and by about 0.3 e at most, in perchlorates, where our DFT code's match a calculation with all the electrons."}, "notes": ["Sites are numbered by element in the order of the structure's list, and are given only where an element's atoms differ by 0.05 e or more.", "A Bader charge is not an oxidation state: in a salt it's usually smaller, and in an alloy it also counts how the atoms share the space.", "Our own script averages the atoms' charges, and gives any maximum of the density on a bond between two like atoms of a non-metal or metalloid to those atoms.", "Electrons between the atoms, as in an electride, count as an atom's unless the density has a maximum there."], "values": {"mean_charges_e": {"Ca": 1.43, "Ru": -1.04, "Rh": -1.09, "Si": 0.34}, "charges_of_unlike_sites_e": {"Ru1": -1.06, "Ru2": -1.07, "Ru3": -1.0}, "mean_basin_volumes_Å3": {"Ca": 12.8, "Ru": 20.5, "Rh": 20.5, "Si": 15.1}}, "structure": {"cell": {"a": 4.165, "c": 9.682}, "sites": [["Ca", "2g", 0, 0.5, 0.2481], ["Ru", "1a", 0, 0, 0], ["Ru", "1b", 0.5, 0.5, 0], ["Ru", "1c", 0.5, 0.5, 0.5], ["Rh", "1d", 0, 0, 0.5], ["Si", "2g", 0, 0.5, 0.6176], ["Si", "2g", 0, 0.5, 0.8858]], "relaxed_in": "r²SCAN", "starting_structure": "a guess, made by putting other elements into another crystal's structure, and relaxing or resizing it with learned potentials"}, "ground_state": {"method": "r²SCAN", "program": "our DFT code", "energy_above_hull_meV_per_atom": 3, "magnetic_order": "none"}, "run_times": {"this_property": ["Our DFT code, r²SCAN single point with Bader charges (10 atoms, 576 k-points): 49 s on 4 vCPUs (AMD EPYC)."]}}